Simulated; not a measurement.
{"material": "Pmmn CuTe(001) on P-6m2 InSe(0001)", "family": "metals on semiconductors and insulators", "design": {"substrate": "InSe P-6m2", "film": "CuTe", "fit": 1}, "method": "One abrupt interface between two stoichiometric slabs in vacuum, at 0 K, with the film strained to the substrate. Indices are on the axes of each space group's standard setting. Each crystal was relaxed beforehand in r²SCAN+rVV10 in VASP. The learned potential PET-MAD ranked its faces and endings, and with D3 chose the arrangement, and but for magnetic metals and some other magnets set the film's thinning and inner displacements and each slab's far face, which DFT holds as they are. r²SCAN+rVV10 in our DFT code (PAW, 480 eV, dipole correction) relaxed up to 6 Å on each side of the interface, and the same atoms of each slab alone, for up to three pairs of endings. The values are those of the pair with the highest work of separation less the cost of its two cuts, which is the potential's less what the bare slabs gain in DFT. Band edges are those of the unstrained bulk crystals in HSE06, plus any spin–orbit shift from r²SCAN in VASP, lined up by the atoms' potentials in each slab's middle, and followed to the interface along any field there.", "check_against_measurements": {"summary": "The barriers were compared with published measurements on 249 pairs, whatever face was measured and with a pair's two barriers related by its measured gap, and were 0.45 eV off for electrons and 0.53 for holes (root mean square), with the largest misses on wide gaps. Their differences between two substrates under one metal beat predicting none, though for electrons only narrowly without the gaps of over 5 eV, but those between two metals on one substrate didn't: they were 0.44 eV off against 0.38, though 70% of those measured at 0.2 eV or more had the right sign. The works were compared with those of 62 pairs, mostly from liquid drops on ceramics or glass and then raised by 28% (the median by which the solid metals' calculated surface energies exceed their liquids' measured surface tensions), and were 0.76 J/m² too high on average, most of all on nitrides, SiC and diamond, and their differences were worse than predicting none (1.04 against 0.54 J/m²). The dipole is unchecked. Where two metals' barriers were calculated to differ by 0.65 eV or more, the measured difference was typically a third of that, so a ranking of metals is the calculation's, and may not hold in real contacts. The 25 electron barriers that were calculated at 0.6 eV or less, with 1.5 eV or more for holes, were 0.5 eV too low on average. About a fifth of the library was added after this comparison: most of its magnets, ordered alloys and semimetals, every crystal of over 24 atoms, and those with Pr, Nd or a noble gas. Eleven electron barriers with those metals, seven of them Cr's, were then 0.77 eV off, or 0.43 without Cr on BN, which was 2.2 eV too low. Three more were stopped unfinished.", "properties": {"electron barrier": {"bar": "missed, with an error in a change of substrate of 0.63 eV, against a bar of 0.40 and 1.31 for predicting no change", "least_change_taken_as_resolved": "0.65 eV"}, "hole barrier": {"bar": "missed, with an error in a change of substrate of 0.80 eV, against a bar of 0.40 and 1.71 for predicting no change", "least_change_taken_as_resolved": "0.8 eV"}}, "failed": {"a barrier's change between two metals on one substrate": "an error of 0.44 eV, against a bar of 0.40 and 0.38 for predicting no change", "work of separation": "an error in a change of 1.04 J/m², against a bar of 0.45 and 0.54 for predicting no change"}}, "warnings": ["Nothing tests how far the two crystals would react in time, or whether this interface could be grown. Other faces, endings or oxygen contents can give very different values."], "caution": "Some of these results are doubtful; see the notes after them.", "substrate": {"formula": "InSe", "space_group": "P-6m2", "lattice_lengths_A": [4.026, 4.026, 16.891], "face": "(0001)", "cells_in_the_ending": 1, "outer_planes_before_relaxing": "Se, In at 1.3 Å", "on_the_relaxed_bare_face": "each element's outermost atom lies at a depth of 0.0 Å for Se and 1.3 Å for In", "hse06_gap_eV": 1.1, "r2scan_rvv10_gap_without_spin_orbit_coupling_eV": 0.79, "spin_orbit_coupling_included": true, "bare_ionisation_energy_eV": 5.66, "bare_electron_affinity_eV": 4.56}, "film": {"formula": "CuTe", "space_group": "Pmmn", "lattice_lengths_A": [3.195, 3.984, 7.101], "face": "(001)", "cells_in_the_ending": 1, "outer_planes_before_relaxing": "Te, Cu at 1.7 Å, Cu at 2.2 Å", "on_the_relaxed_bare_face": "each element's outermost atom lies at a depth of 0.0 Å for Te and 1.7 Å for Cu", "note": "The lattice lengths are the unstrained crystal's, and the bare levels the strained film's.", "bare_work_function_eV": 4.68}, "fit": "10 cells of CuTe(001) on 9 of InSe(0001), with [3-10] along [5-4-10], in 126.3 Å² and 224 atoms; the film is strained by +3.5% and −4.2% in the plane and +0.4% along its normal", "values": {"electron_barrier_eV": 0.26, "hole_barrier_eV": 0.84, "work_of_separation_J_per_m2": 0.24, "shortest_distance_across_A": 3.68, "interface_dipole_eV": -0.15}, "standard_errors": {}, "definitions": {"electron_barrier_eV": "The substrate's conduction edge less the Fermi level.", "hole_barrier_eV": "The Fermi level less the substrate's valence edge.", "work_of_separation_J_per_m2": "The energy to part the interface into two relaxed slabs, with the film still strained.", "shortest_distance_across_A": "The shortest distance between an atom of the substrate and one of the film.", "interface_dipole_eV": "How far joining raises the film's levels against the substrate's, from where a common vacuum level puts them."}, "search": ["the learned potential PET-MAD, with D3's dispersion, relaxed 32 placings, and has a work of separation of 0.25 J/m² for this one", "InSe ends, before relaxing and in one cell of its face, in Se, In at 1.3 Å", "CuTe ends, before relaxing and in one cell of its face, in Te, Cu at 1.7 Å, Cu at 2.2 Å"], "other_endings": [], "bonding": "shortest distance across 3.68 Å (Te–Se, the film's atom first); contacts within 1.17 times their covalent radii and 0.7 Å of both atoms' shortest: none", "structure": {"cell_A": [[-2.013, 10.46, 0.0], [-12.078, 0.0, 0.0], [0.0, 0.0, 60.48]], "symbols": "Se In In Se Se In In Se Se In In Se Se In In Se Se In In Se Se In In Se Se In In Se Se In In Se Se In In Se Se In In Se Se In In Se Se In In Se Se In In Se Se In In Se Se In In Se Se In In Se Se In In Se Se In In Se Se In In Se Se In In Se Se In In Se Se In In Se Se In In Se Se In In Se Se In In Se Se In In Se Se In In Se Se In In Se Se In In Se Se In In Se Se In In Se Se In In Se Se In In Se Se In In Se Se In In Se Se In In Se Te Cu Cu Te Te Cu Cu Te Te Cu Cu Te Te Cu Cu Te Te Cu Cu Te Te Cu Cu Te Te Cu Cu Te Te Cu Cu Te Te Cu Cu Te Te Cu Cu Te Te Cu Cu Te Te Cu Cu Te Te Cu Cu Te Te Cu Cu Te Te Cu Cu Te Te Cu Cu Te Te Cu Cu Te Te Cu Cu Te Te Cu Cu Te Te Cu Cu Te", "substrate_atoms": 144, "positions_from_the_learned_potential_A": [[-8.05, 0.01, 7.77], [-8.05, 2.33, 9.04], [-8.05, 2.32, 11.83], [-8.05, 0.0, 13.09], [-6.04, 1.16, 16.22], [-8.05, 0.0, 17.48], [-8.05, 0.0, 20.27], [-6.04, 1.16, 21.54], [-8.05, 0.0, 24.66], [-8.05, 2.32, 25.93], [-8.05, 2.32, 28.72], [-8.05, 0.0, 29.98], [-6.04, 1.16, 33.11], [-10.07, 10.46, 34.38], [-10.09, 10.45, 37.17], [-6.07, 1.17, 38.43], [-10.06, 3.49, 7.77], [-10.06, 5.82, 9.04], [-10.06, 5.81, 11.83], [-10.06, 3.49, 13.09], [-8.05, 4.65, 16.22], [-10.06, 3.49, 17.48], [-10.06, 3.49, 20.27], [-8.05, 4.65, 21.54], [-10.06, 3.49, 24.66], [-10.06, 5.81, 25.93], [-10.06, 5.81, 28.72], [-10.06, 3.49, 29.98], [-8.05, 4.65, 33.11], [-10.06, 3.49, 34.36], [-10.05, 3.48, 37.14], [-8.04, 4.65, 38.4], [-12.07, 6.98, 7.77], [-12.07, 9.3, 9.04], [-12.08, 9.3, 11.83], [-12.08, 6.97, 13.09], [-10.06, 8.14, 16.22], [-12.08, 6.97, 17.48], [-12.08, 6.97, 20.27], [-10.06, 8.14, 21.54], [-12.08, 6.97, 24.66], [-12.08, 9.3, 25.93], [-12.08, 9.3, 28.72], [-12.08, 6.97, 29.98], [-10.06, 8.14, 33.11], [-12.08, 6.98, 34.38], [-12.08, 6.97, 37.19], [-10.06, 8.13, 38.47], [-4.02, 0.01, 7.77], [-4.02, 2.33, 9.04], [-4.03, 2.32, 11.83], [-4.03, 0.0, 13.09], [-2.01, 1.16, 16.22], [-4.03, 0.0, 17.48], [-4.03, 0.0, 20.27], [-2.01, 1.16, 21.54], [-4.03, 0.0, 24.66], [-4.03, 2.32, 25.93], [-4.03, 2.32, 28.72], [-4.03, 0.0, 29.98], [-2.01, 1.16, 33.11], [-6.04, 10.46, 34.38], [-6.07, 10.44, 37.18], [-2.05, 1.15, 38.44], [-6.03, 3.49, 7.77], [-6.03, 5.82, 9.04], [-6.04, 5.81, 11.83], [-6.04, 3.49, 13.09], [-4.03, 4.65, 16.22], [-6.04, 3.49, 17.48], [-6.04, 3.49, 20.27], [-4.03, 4.65, 21.54], [-6.04, 3.49, 24.66], [-6.04, 5.81, 25.93], [-6.04, 5.81, 28.72], [-6.04, 3.49, 29.98], [-4.03, 4.65, 33.11], [-6.04, 3.49, 34.36], [-6.02, 3.48, 37.15], [-4.01, 4.64, 38.42], [-8.05, 6.98, 7.77], [-8.05, 9.3, 9.04], [-8.05, 9.3, 11.83], [-8.05, 6.97, 13.09], [-6.04, 8.14, 16.22], [-8.05, 6.97, 17.48], [-8.05, 6.97, 20.27], [-6.04, 8.14, 21.54], [-8.05, 6.97, 24.66], [-8.05, 9.3, 25.93], [-8.05, 9.3, 28.72], [-8.05, 6.97, 29.98], [-6.04, 8.14, 33.11], [-8.05, 6.98, 34.38], [-8.05, 6.99, 37.17], [-6.04, 8.13, 38.47], [-12.07, 0.01, 7.77], [-12.07, 2.33, 9.04], [-12.08, 2.32, 11.83], [0.0, 0.0, 13.09], [-10.06, 1.16, 16.22], [0.0, 0.0, 17.48], [0.0, 0.0, 20.27], [-10.06, 1.16, 21.54], [0.0, 0.0, 24.66], [-12.08, 2.32, 25.93], [-12.08, 2.32, 28.72], [0.0, 0.0, 29.98], [-10.06, 1.16, 33.11], [-2.02, 10.46, 34.38], [-2.05, 10.43, 37.18], [-10.1, 1.16, 38.42], [-2.01, 3.49, 7.77], [-2.01, 5.82, 9.04], [-2.01, 5.81, 11.83], [-2.01, 3.49, 13.09], [-12.08, 4.65, 16.22], [-2.01, 3.49, 17.48], [-2.01, 3.49, 20.27], [-12.08, 4.65, 21.54], [-2.01, 3.49, 24.66], [-2.01, 5.81, 25.93], [-2.01, 5.81, 28.72], [-2.01, 3.49, 29.98], [-12.08, 4.65, 33.11], [-2.01, 3.48, 34.37], [-2.01, 3.46, 37.16], [-12.06, 4.62, 38.41], [-4.02, 6.98, 7.77], [-4.02, 9.3, 9.04], [-4.03, 9.3, 11.83], [-4.03, 6.97, 13.09], [-2.01, 8.14, 16.22], [-4.03, 6.97, 17.48], [-4.03, 6.97, 20.27], [-2.01, 8.14, 21.54], [-4.03, 6.97, 24.66], [-4.03, 9.3, 25.93], [-4.03, 9.3, 28.72], [-4.03, 6.97, 29.98], [-2.01, 8.14, 33.11], [-4.03, 6.98, 34.38], [-4.02, 6.98, 37.18], [-2.01, 8.12, 38.48], [-11.42, 0.02, 52.71], [-1.25, 0.55, 51.05], [-11.11, 1.6, 50.52], [-0.95, 2.11, 48.86], [-11.44, 0.02, 45.74], [-1.25, 0.57, 44.06], [-11.1, 1.58, 43.57], [-0.92, 2.14, 41.88], [-3.17, 1.06, 52.71], [-5.08, 1.59, 51.05], [-2.86, 2.65, 50.52], [-4.78, 3.16, 48.86], [-3.17, 1.07, 45.72], [-5.07, 1.61, 44.06], [-2.87, 2.65, 43.52], [-4.8, 3.13, 41.86], [-6.99, 2.11, 52.71], [-8.9, 2.64, 51.05], [-6.69, 3.69, 50.52], [-8.6, 4.21, 48.86], [-6.96, 2.1, 45.76], [-8.9, 2.62, 44.14], [-6.7, 3.67, 43.56], [-8.65, 4.17, 41.94], [-1.96, 7.34, 52.71], [-3.87, 7.87, 51.05], [-13.73, 8.92, 50.52], [-3.57, 9.44, 48.86], [-1.99, 7.36, 45.76], [-3.88, 7.86, 44.06], [-13.74, 8.91, 43.55], [-3.57, 9.44, 41.87], [-5.79, 8.39, 52.71], [-7.69, 8.92, 51.05], [-5.48, 9.97, 50.52], [-5.38, 0.02, 48.86], [-5.78, 8.38, 45.73], [-7.69, 8.88, 44.07], [-5.47, 9.95, 43.56], [-7.39, 10.44, 41.89], [-9.61, 9.43, 52.71], [-11.52, 9.96, 51.05], [-7.29, 0.55, 50.52], [-9.21, 1.07, 48.86], [-9.59, 9.41, 45.76], [-11.52, 9.94, 44.11], [-7.27, 0.51, 43.59], [-9.17, 1.05, 41.93], [-10.82, 3.16, 52.71], [-12.73, 3.69, 51.05], [-10.51, 4.74, 50.52], [-12.43, 5.25, 48.86], [-10.82, 3.15, 45.78], [-12.73, 3.62, 44.11], [-10.54, 4.73, 43.63], [-12.43, 5.28, 41.95], [-2.57, 4.2, 52.71], [-4.47, 4.73, 51.05], [-2.26, 5.78, 50.52], [-4.17, 6.3, 48.86], [-2.58, 4.19, 45.73], [-4.48, 4.72, 44.04], [-2.27, 5.79, 43.59], [-4.17, 6.31, 41.87], [-6.39, 5.25, 52.71], [-8.3, 5.78, 51.05], [-6.08, 6.83, 50.52], [-8.0, 7.34, 48.86], [-6.38, 5.24, 45.73], [-8.31, 5.78, 44.09], [-6.09, 6.81, 43.54], [-8.02, 7.31, 41.87], [-10.21, 6.29, 52.71], [-12.12, 6.82, 51.05], [-9.91, 7.88, 50.52], [-11.82, 8.39, 48.86], [-10.22, 6.31, 45.76], [-12.13, 6.88, 44.12], [-9.91, 7.87, 43.55], [-11.84, 8.39, 41.89]], "relaxed_positions_A": [[-8.05, 0.01, 7.77], [-8.05, 2.33, 9.04], [-8.05, 2.32, 11.83], [-8.05, 0.0, 13.09], [-6.04, 1.16, 16.22], [-8.05, 0.0, 17.48], [-8.05, 0.0, 20.27], [-6.04, 1.16, 21.54], [-8.05, 0.0, 24.66], [-8.05, 2.32, 25.93], [-8.05, 2.32, 28.72], [-8.05, 0.0, 29.98], [-6.04, 1.16, 33.11], [-10.07, 10.46, 34.37], [-10.08, 10.46, 37.15], [-6.07, 1.18, 38.41], [-10.06, 3.49, 7.77], [-10.06, 5.82, 9.04], [-10.06, 5.81, 11.83], [-10.06, 3.49, 13.09], [-8.05, 4.65, 16.22], [-10.06, 3.49, 17.48], [-10.06, 3.49, 20.27], [-8.05, 4.65, 21.54], [-10.06, 3.49, 24.66], [-10.06, 5.81, 25.93], [-10.06, 5.81, 28.72], [-10.06, 3.49, 29.98], [-8.05, 4.65, 33.11], [-10.06, 3.49, 34.36], [-10.05, 3.48, 37.13], [-8.04, 4.66, 38.38], [-12.07, 6.98, 7.77], [-12.07, 9.3, 9.04], [-12.08, 9.3, 11.83], [-12.08, 6.97, 13.09], [-10.06, 8.14, 16.22], [-12.08, 6.97, 17.48], [-12.08, 6.97, 20.27], [-10.06, 8.14, 21.54], [-12.08, 6.97, 24.66], [-12.08, 9.3, 25.93], [-12.08, 9.3, 28.72], [-12.08, 6.97, 29.98], [-10.06, 8.14, 33.11], [-12.08, 6.98, 34.37], [-12.07, 6.98, 37.16], [-10.06, 8.14, 38.44], [-4.02, 0.01, 7.77], [-4.02, 2.33, 9.04], [-4.03, 2.32, 11.83], [-4.03, 0.0, 13.09], [-2.01, 1.16, 16.22], [-4.03, 0.0, 17.48], [-4.03, 0.0, 20.27], [-2.01, 1.16, 21.54], [-4.03, 0.0, 24.66], [-4.03, 2.32, 25.93], [-4.03, 2.32, 28.72], [-4.03, 0.0, 29.98], [-2.01, 1.16, 33.11], [-6.04, 10.46, 34.37], [-6.07, 10.45, 37.16], [-2.04, 1.16, 38.42], [-6.03, 3.49, 7.77], [-6.03, 5.82, 9.04], [-6.04, 5.81, 11.83], [-6.04, 3.49, 13.09], [-4.03, 4.65, 16.22], [-6.04, 3.49, 17.48], [-6.04, 3.49, 20.27], [-4.03, 4.65, 21.54], [-6.04, 3.49, 24.66], [-6.04, 5.81, 25.93], [-6.04, 5.81, 28.72], [-6.04, 3.49, 29.98], [-4.03, 4.65, 33.11], [-6.04, 3.49, 34.36], [-6.03, 3.49, 37.13], [-4.01, 4.64, 38.4], [-8.05, 6.98, 7.77], [-8.05, 9.3, 9.04], [-8.05, 9.3, 11.83], [-8.05, 6.97, 13.09], [-6.04, 8.14, 16.22], [-8.05, 6.97, 17.48], [-8.05, 6.97, 20.27], [-6.04, 8.14, 21.54], [-8.05, 6.97, 24.66], [-8.05, 9.3, 25.93], [-8.05, 9.3, 28.72], [-8.05, 6.97, 29.98], [-6.04, 8.14, 33.11], [-8.05, 6.98, 34.37], [-8.04, 7.0, 37.15], [-6.03, 8.14, 38.46], [-12.07, 0.01, 7.77], [-12.07, 2.33, 9.04], [-12.08, 2.32, 11.83], [0.0, 0.0, 13.09], [-10.06, 1.16, 16.22], [0.0, 0.0, 17.48], [0.0, 0.0, 20.27], [-10.06, 1.16, 21.54], [0.0, 0.0, 24.66], [-12.08, 2.32, 25.93], [-12.08, 2.32, 28.72], [0.0, 0.0, 29.98], [-10.06, 1.16, 33.11], [-2.02, 10.46, 34.37], [-2.04, 10.44, 37.16], [-10.09, 1.17, 38.4], [-2.01, 3.49, 7.77], [-2.01, 5.82, 9.04], [-2.01, 5.81, 11.83], [-2.01, 3.49, 13.09], [-12.08, 4.65, 16.22], [-2.01, 3.49, 17.48], [-2.01, 3.49, 20.27], [-12.08, 4.65, 21.54], [-2.01, 3.49, 24.66], [-2.01, 5.81, 25.93], [-2.01, 5.81, 28.72], [-2.01, 3.49, 29.98], [-12.08, 4.65, 33.11], [-2.01, 3.48, 34.36], [-2.01, 3.47, 37.14], [-12.06, 4.63, 38.38], [-4.02, 6.98, 7.77], [-4.02, 9.3, 9.04], [-4.03, 9.3, 11.83], [-4.03, 6.97, 13.09], [-2.01, 8.14, 16.22], [-4.03, 6.97, 17.48], [-4.03, 6.97, 20.27], [-2.01, 8.14, 21.54], [-4.03, 6.97, 24.66], [-4.03, 9.3, 25.93], [-4.03, 9.3, 28.72], [-4.03, 6.97, 29.98], [-2.01, 8.14, 33.11], [-4.03, 6.98, 34.37], [-4.02, 6.98, 37.17], [-2.01, 8.13, 38.45], [-11.42, 0.01, 52.9], [-1.25, 0.54, 51.24], [-11.11, 1.59, 50.71], [-0.95, 2.11, 49.05], [-11.43, 0.01, 45.79], [-1.26, 0.57, 44.11], [-11.11, 1.56, 43.6], [-0.92, 2.14, 41.92], [-3.17, 1.06, 52.9], [-5.08, 1.59, 51.24], [-2.86, 2.64, 50.71], [-4.78, 3.15, 49.05], [-3.17, 1.05, 45.76], [-5.08, 1.6, 44.11], [-2.87, 2.64, 43.55], [-4.8, 3.13, 41.91], [-6.99, 2.11, 52.9], [-8.9, 2.64, 51.24], [-6.69, 3.69, 50.71], [-8.6, 4.2, 49.05], [-6.97, 2.09, 45.78], [-8.9, 2.61, 44.17], [-6.7, 3.68, 43.59], [-8.65, 4.17, 41.98], [-1.96, 7.34, 52.9], [-3.87, 7.86, 51.24], [-13.73, 8.92, 50.71], [-3.57, 9.43, 49.05], [-1.99, 7.35, 45.78], [-3.88, 7.87, 44.1], [-13.75, 8.95, 43.58], [-3.58, 9.44, 41.91], [-5.79, 8.38, 52.9], [-7.69, 8.91, 51.24], [-5.48, 9.96, 50.71], [-5.38, 0.02, 49.05], [-5.77, 8.39, 45.77], [-7.69, 8.87, 44.12], [-5.48, 9.96, 43.58], [-7.39, 10.44, 41.93], [-9.61, 9.43, 52.9], [-11.52, 9.96, 51.24], [-7.29, 0.55, 50.71], [-9.21, 1.06, 49.05], [-9.59, 9.42, 45.79], [-11.52, 9.93, 44.15], [-7.28, 0.49, 43.61], [-9.17, 1.06, 41.97], [-10.82, 3.15, 52.9], [-12.73, 3.68, 51.24], [-10.51, 4.73, 50.71], [-12.43, 5.25, 49.05], [-10.82, 3.15, 45.8], [-12.73, 3.63, 44.14], [-10.53, 4.74, 43.64], [-12.43, 5.28, 41.98], [-2.56, 4.2, 52.9], [-4.47, 4.73, 51.24], [-2.26, 5.78, 50.71], [-4.17, 6.29, 49.05], [-2.58, 4.21, 45.76], [-4.48, 4.71, 44.09], [-2.27, 5.78, 43.61], [-4.16, 6.32, 41.92], [-6.39, 5.24, 52.9], [-8.3, 5.77, 51.24], [-6.08, 6.82, 50.71], [-8.0, 7.34, 49.05], [-6.38, 5.25, 45.76], [-8.31, 5.8, 44.14], [-6.09, 6.79, 43.56], [-8.01, 7.32, 41.92], [-10.21, 6.29, 52.9], [-12.12, 6.82, 51.24], [-9.91, 7.87, 50.71], [-11.82, 8.38, 49.05], [-10.22, 6.3, 45.79], [-12.13, 6.87, 44.15], [-9.91, 7.87, 43.58], [-11.84, 8.39, 41.93]], "largest_force_eV_per_A": 0.017}, "notes_on_the_results": {"known_limit": "Against measurements of liquid metals on crystals with a gap, this method's works of separation did worse than predicting no change. They are those of ideal, clean faces, and can be many times the measured ones, above all on diamond, SiC and nitrides. "}, "run_times": ["structure search with the learned potential PET-MAD and D3 (224 atoms): 290 s on 16 vCPUs (AMD EPYC).", "r²SCAN+rVV10 potentials and edges of a bulk crystal in our DFT code (8 atoms): 7 s on 16 vCPUs (AMD EPYC).", "HSE06 band edges of a bulk crystal in our DFT code (8 atoms): 10 s on 16 vCPUs (AMD EPYC).", "r²SCAN+rVV10 relaxation of a slab in our DFT code, 3 runs (80 to 224 atoms): 201 to 2,550 s each on 16 vCPUs (Intel Xeon).", "r²SCAN+rVV10 single point of a slab in our DFT code (224 atoms): 542 s on 60 vCPUs (Intel Xeon).", "r²SCAN+rVV10 single point of a slab in our DFT code, 2 runs (80 to 144 atoms): 89 to 946 s each on 16 vCPUs (Intel Xeon)."]}